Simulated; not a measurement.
{"formula": "MgAl4O7", "space_group": "C2/c", "property": "Raman spectrum", "method": {"name": "harmonic modes at Γ, from force constants, Born charges and Raman tensors by perturbation theory in r²SCAN, with Placzek's formula for a powder's areas at 532 nm and 300 K, off resonance", "program": "The DFT code, with our own scripts for the modes, their symmetries and their areas", "known_error": "In our tests on 40 insulators, half of 110 measured Raman lines were met within 1.4%, and nine in ten within 7%; the line of largest area was the one that is measured strongest in 8 of 10 crystals (whose spectra we took from memory), and no efficiency was set against a measured one."}, "notes": ["Strongest means of largest area. Widths aren't calculated, and a narrow line may stand taller.", "Only a few kinds of bond are examined in naming a mode's motion, so it may also stretch others.", "Wavevectors q are in the reciprocal axes of the conventional cell.", "The remaining notes are on the crystal's structure and ground state.", "The gap in r²SCAN is typically 20 to 30% too narrow, by our tests."], "caution": "Some of these results are doubtful; see the notes after them.", "values": {"lines_allowed_by_symmetry": 36, "strongest_line_cm-1": 485, "strongest_line_percent_of_area": 22, "strongest_line_efficiency_1e-9_per_cm_per_sr": 8.6, "total_efficiency_1e-9_per_cm_per_sr": 39, "lines": [{"frequency_cm-1": 138, "symmetry": "Bg", "area_percent_of_strongest": 5, "kinetic_energy_and_motion": "O 67%, Al 20%"}, {"frequency_cm-1": 143, "symmetry": "Ag", "area_percent_of_strongest": 9, "kinetic_energy_and_motion": "Al 61%, O 34%"}, {"frequency_cm-1": 155, "symmetry": "Bg", "area_percent_of_strongest": 1, "kinetic_energy_and_motion": "Al 54%, O 44%"}, {"frequency_cm-1": 172, "symmetry": "Ag", "area_percent_of_strongest": 13, "kinetic_energy_and_motion": "O 49%, Al 43%"}, {"frequency_cm-1": 187, "symmetry": "Bg", "area_percent_of_strongest": 2, "kinetic_energy_and_motion": "O 61%, Al 23%, Mg 15%"}, {"frequency_cm-1": 196, "symmetry": "Ag", "area_percent_of_strongest": 2, "kinetic_energy_and_motion": "O 59%, Al 33%"}, {"frequency_cm-1": 217, "symmetry": "Bg", "area_percent_of_strongest": 3, "kinetic_energy_and_motion": "Al 47%, O 42%"}, {"frequency_cm-1": 247, "symmetry": "Ag", "area_percent_of_strongest": 5, "kinetic_energy_and_motion": "Al 54%, O 43%"}, {"frequency_cm-1": 275, "symmetry": "Ag", "area_percent_of_strongest": 75, "kinetic_energy_and_motion": "O 69%, Mg 16%"}, {"frequency_cm-1": 282, "symmetry": "Bg", "area_percent_of_strongest": "<1", "kinetic_energy_and_motion": "Mg 59%, O 24%, Al 17%"}, {"frequency_cm-1": 287, "symmetry": "Bg", "area_percent_of_strongest": "<1", "kinetic_energy_and_motion": "O 56%, Mg 26%, Al 18%"}, {"frequency_cm-1": 309, "symmetry": "Ag", "area_percent_of_strongest": 15, "kinetic_energy_and_motion": "O 70%, Al 20%"}, {"frequency_cm-1": 325, "symmetry": "Bg", "area_percent_of_strongest": 1, "kinetic_energy_and_motion": "Al 39%, O 34%, Mg 27%"}, {"frequency_cm-1": 364, "symmetry": "Bg", "area_percent_of_strongest": "<1", "kinetic_energy_and_motion": "O 74%, Al 24%"}, {"frequency_cm-1": 366, "symmetry": "Ag", "area_percent_of_strongest": 3, "kinetic_energy_and_motion": "O 58%, Al 29%"}, {"frequency_cm-1": 401, "symmetry": "Ag", "area_percent_of_strongest": 5, "kinetic_energy_and_motion": "O 63%, Al 22%, Mg 15%"}, {"frequency_cm-1": 441, "symmetry": "Bg", "area_percent_of_strongest": "<1", "kinetic_energy_and_motion": "O 52%, Al 44%"}, {"frequency_cm-1": 457, "symmetry": "Ag", "area_percent_of_strongest": 27, "kinetic_energy_and_motion": "O 51%, Al 31%, Mg 18%"}, {"frequency_cm-1": 471, "symmetry": "Bg", "area_percent_of_strongest": 3, "kinetic_energy_and_motion": "O 47%, Al 32%, Mg 21%"}, {"frequency_cm-1": 482, "symmetry": "Bg", "area_percent_of_strongest": "<1", "kinetic_energy_and_motion": "O 62%, Mg 20%, Al 19%"}, {"frequency_cm-1": 485, "symmetry": "Ag", "area_percent_of_strongest": 100, "kinetic_energy_and_motion": "O 64%, Al 36%"}, {"frequency_cm-1": 571, "symmetry": "Bg", "area_percent_of_strongest": "<1", "kinetic_energy_and_motion": "Al 58%, O 42%"}, {"frequency_cm-1": 578, "symmetry": "Ag", "area_percent_of_strongest": 5, "kinetic_energy_and_motion": "O 65%, Al 34%; stretches Al–O"}, {"frequency_cm-1": 649, "symmetry": "Ag", "area_percent_of_strongest": 20, "kinetic_energy_and_motion": "Al 59%, O 41%; stretches Al–O"}, {"frequency_cm-1": 661, "symmetry": "Bg", "area_percent_of_strongest": 3, "kinetic_energy_and_motion": "O 61%, Al 39%; stretches Al–O"}, {"frequency_cm-1": 677, "symmetry": "Ag", "area_percent_of_strongest": 45, "kinetic_energy_and_motion": "O 63%, Al 37%; stretches Al–O"}, {"frequency_cm-1": 705, "symmetry": "Bg", "area_percent_of_strongest": 7, "kinetic_energy_and_motion": "O 54%, Al 46%; stretches Al–O"}, {"frequency_cm-1": 707, "symmetry": "Ag", "area_percent_of_strongest": 34, "kinetic_energy_and_motion": "O 57%, Al 43%; stretches Al–O"}, {"frequency_cm-1": 731, "symmetry": "Bg", "area_percent_of_strongest": 4, "kinetic_energy_and_motion": "O 72%, Al 28%; stretches Al–O"}, {"frequency_cm-1": 741, "symmetry": "Bg", "area_percent_of_strongest": 3, "kinetic_energy_and_motion": "O 82%, Al 17%; stretches Al–O"}, {"frequency_cm-1": 764, "symmetry": "Bg", "area_percent_of_strongest": 5, "kinetic_energy_and_motion": "O 80%, Al 20%; stretches Al–O"}, {"frequency_cm-1": 775, "symmetry": "Ag", "area_percent_of_strongest": 19, "kinetic_energy_and_motion": "O 69%, Al 31%; stretches Al–O"}, {"frequency_cm-1": 812, "symmetry": "Ag", "area_percent_of_strongest": 7, "kinetic_energy_and_motion": "O 72%, Al 27%; stretches Al–O"}, {"frequency_cm-1": 816, "symmetry": "Bg", "area_percent_of_strongest": 8, "kinetic_energy_and_motion": "O 72%, Al 28%; stretches Al–O"}, {"frequency_cm-1": 876, "symmetry": "Bg", "area_percent_of_strongest": 13, "kinetic_energy_and_motion": "O 74%, Al 26%; stretches Al–O"}, {"frequency_cm-1": 924, "symmetry": "Ag", "area_percent_of_strongest": 11, "kinetic_energy_and_motion": "O 74%, Al 25%; stretches Al–O"}], "optical_modes_by_where_symmetry_allows_them": {"Raman": "17Ag + 19Bg", "infrared": "16Au + 17Bu"}, "mean_electronic_permittivity": 2.69}, "structure": {"cell": {"a": 12.331, "b": 8.648, "c": 5.273, "beta": 105.94}, "sites": [["Mg", "4e", 0, 0.2132, 0.25], ["Al", "8f", 0.1203, 0.4377, 0.7106], ["Al", "8f", 0.1509, 0.0832, 0.8284], ["O", "4e", 0, 0.4599, 0.25], ["O", "8f", 0.1067, 0.2442, 0.6259], ["O", "8f", 0.1078, 0.0786, 0.12], ["O", "8f", 0.1988, 0.4428, 0.0522]], "relaxed_in": "r²SCAN", "starting_structure": "a guess, made by putting other elements into another crystal's structure, and relaxing or resizing it with learned potentials"}, "ground_state": {"method": "r²SCAN", "program": "dft", "energy_above_hull_meV_per_atom": 54, "magnetic_order": "none"}, "notes_on_the_results": {"notes": ["The line at 275 cm⁻¹ is 75% as strong as the strongest, so the calculation's error could make them change places.", "In the vibration at 485 cm⁻¹, with the largest move of an atom taken as 0.1 Å, the first-order changes of length include +0.01 to +0.06 Å for Al–O (1.73 to 1.80 Å long, and changing most at 1.80) and −0.10 to −0.04 Å for Mg–O (2.02 to 2.13 Å long, and changing most at 2.13).", "For the three strongest lines, the sites with at least 15% of the kinetic energy are: O2 (36%), Al1 (22%) and O1 (19%) in the Ag line at 485 cm⁻¹; O4 (32%), O2 (22%) and Mg (16%) in the Ag line at 275 cm⁻¹; O4 (33%), O3 (23%), Al1 (19%) and Al2 (18%) in the Ag line at 677 cm⁻¹. An element's sites are numbered in the structure's order.", "The polar mode at 38 cm⁻¹ is so soft that a small error in the forces would move it far.", "Its harmonic spectrum, by frozen waves, has a mode of 29i cm⁻¹ at q = (2/5, 0, −1/5), so the crystal may distort at 0 K, and all of this is for the undistorted structure."]}, "run_times": {"this_property": ["r²SCAN DFPT Γ-point phonons, permittivity and Born charges with their ground state (24 atoms, 36 k-points, further k-points of its own for the field's response): 35 s on 16 vCPUs (AMD EPYC).", "r²SCAN DFPT Raman tensors and χ⁽²⁾ with their ground state (24 atoms, 12 k-points, 45-point k-mesh for the density and further k-points of its own for the field's response): 54 s on 16 vCPUs (AMD EPYC).", "Together these used 24 vCPU-minutes."]}}